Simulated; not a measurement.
{"formula": "AgSn4(PO4)6", "space_group": "P-1", "property": "orbital make-up of the electronic states", "method": {"name": "r²SCAN, with Löwdin's projections of the states", "program": "our DFT code", "known_error": "In our tests on 61 crystals, our DFT code and VASP agreed within 0.05 eV on a centre and 1 point on a share nine times in ten, but another choice of orbitals often changes a share by 10 to 60% of itself, and typically moves a centre by 0.1 eV, or by 0.3 for an early metal's d and 0.7 for a metal's p."}, "notes": ["Our DFT code projects the states on free atoms' orbitals, made orthogonal by Löwdin's method, and our own script averages over energy, so counts and shares are approximate.", "A shell's centre is the mean energy of the middle 80% of its filled states, over all its element's atoms, and its marks are the means around their 10% and 90% points. Its count includes its share of the bonds, so a formally empty shell has one too.", "What a shell has below the lowest energy that is counted, as in the 2s bands of N, O and F, is left out, so its count can be short.", "Energies are from the valence-band top, and states are counted down to −12 eV, or −17 for Sn 5s. A shell may have gaps between its marks, so its centre is a mean and needn't be a level. Weight in a distant band can pull a mark far out, and the centre too.", "The shares of the highest filled and the lowest empty state are means over any states that are degenerate with them. Those within 0.3 eV can differ, since a flatter band nearby can outweigh that state.", "The rest of the states lies in shells that aren't named, such as most elements' outer s, or in no orbital, as between the atoms. Most metals' empty p shells aren't projected on, so their neighbours' counts and shares take in part of that weight.", "These states are calculated without spin–orbit coupling, which would split Sn 5p.", "The remaining notes are on the crystal's structure and ground state.", "r²SCAN can choose the wrong magnetic order, or give one to a crystal that really has none."], "caution": "The crystal's structure or ground state is in some doubt; see the notes after the results.", "structure": {"cell": {"a": 8.413, "b": 8.475, "c": 8.829, "alpha": 89.48, "beta": 62.16, "gamma": 60.27}, "sites": [["Ag", "1a", 0, 0, 0], ["Sn", "2i", 0.291, 0.3584, 0.0609], ["Sn", "2i", 0.2961, 0.8535, 0.5603], ["P", "2i", 0.2135, 0.7537, 0.2342], ["P", "2i", 0.2165, 0.5375, 0.7507], ["P", "2i", 0.4981, 0.0374, 0.2497], ["O", "2i", 0.0006, 0.0987, 0.76], ["O", "2i", 0.0303, 0.5154, 0.8052], ["O", "2i", 0.1507, 0.7374, 0.7276], ["O", "2i", 0.1931, 0.8246, 0.4038], ["O", "2i", 0.2404, 0.5625, 0.2298], ["O", "2i", 0.2731, 0.524, 0.8941], ["O", "2i", 0.3322, 0.1769, 0.2081], ["O", "2i", 0.3396, 0.159, 0.886], ["O", "2i", 0.364, 0.8898, 0.7504], ["O", "2i", 0.369, 0.0289, 0.4385], ["O", "2i", 0.3864, 0.7551, 0.0663], ["O", "2i", 0.4101, 0.3872, 0.5724]], "relaxed_in": "r²SCAN", "starting_structure": "a guess, made by putting other elements into another crystal's structure, and relaxing or resizing it with learned potentials"}, "values": {"filled_shells": {"Ag 4d": {"electrons_per_atom": 9.5, "centre_eV": -2.24, "lower_mark_eV": -3.9, "upper_mark_eV": -0.9}, "Sn 5s": {"electrons_per_atom": 0.6, "centre_eV": -8.27, "lower_mark_eV": -9.8, "upper_mark_eV": -4.0}, "Sn 5p": {"electrons_per_atom": 0.9, "centre_eV": -5.67, "lower_mark_eV": -8.2, "upper_mark_eV": -2.3}, "P 3p": {"electrons_per_atom": 1.0, "centre_eV": -5.03, "lower_mark_eV": -7.0, "upper_mark_eV": -2.4}, "O 2p": {"electrons_per_atom": 5.0, "centre_eV": -2.74, "lower_mark_eV": -6.9, "upper_mark_eV": -0.5}}, "shares_within_0.3_eV_of_the_valence_band_top_percent": {"O 2p": 94, "Ag 4d": 4, "the rest": 1}, "shares_within_0.3_eV_of_the_conduction_band_bottom_percent": {"O 2p": 54, "Ag 4d": 41, "P 3p": 1, "the rest": 4}, "shares_of_the_highest_filled_state_percent": {"O 2p": 86, "Ag 4d": 12, "the rest": 1}, "shares_of_the_lowest_empty_state_percent": {"O 2p": 50, "Ag 4d": 44, "P 3p": 1, "Sn 5p": 1, "the rest": 4}, "other_spins_edge_below_the_valence_band_top_eV": 0.08, "other_spins_edge_above_the_conduction_band_bottom_eV": 4.02, "top_and_bottom_have_opposite_spins": false}, "ground_state": {"method": "r²SCAN", "program": "our DFT code", "energy_above_hull_meV_per_atom": 16, "magnetic_order": "ferromagnetic", "kind_of_order_is_decided_in_this_method": false}, "notes_on_the_results": {"notes": ["The remaining notes are on the crystal's structure and ground state.", "The crystal's relaxation began in space group R-3 with 35 atoms in the primitive cell, and didn't keep that symmetry.", "The magnetic order is undecided, since the lowest states are too close to rank with confidence. The spins lie 8.4 Å or more apart and hardly couple, so they would be paramagnetic at all but the lowest temperatures.", "Without a U, the gap in r²SCAN of a compound with moments on an open d shell can be several times too narrow."]}, "run_times": {"this_property": ["Our DFT code, r²SCAN single point with density of states (35 atoms, 80 k-points, 576-point k-mesh for the density of states, spin-polarised): 6.0 min on 16 vCPUs (AMD EPYC)."]}}